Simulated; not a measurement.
{"formula": "Cs3TiF8", "space_group": "Cmcm", "property": "effective masses", "method": {"name": "r²SCAN without spin–orbit coupling or phonons, as the bare bands' conductivity masses, averaged over each edge's carriers at 300 K", "program": "The DFT code and BoltzTraP2 26.3.1"}, "notes": ["A carrier's mass is the harmonic mean over directions.", "The distance to the next band is the least at one k-point, among the states within 0.1 eV of the edge.", "A density-of-states mass is that of one band with both spins which would hold as many carriers.", "The moments are held in their order, which a real crystal may have lost at 300 K. Another order, even of nearly the same energy, can halve or double a heavy mass.", "Values are capped at 50 mₑ. A heavier mass is only rough, and the interpolation's noise can make it far too light.", "Coordinates of k are in the reciprocal axes of the conventional cell.", "The remaining notes are on the crystal's structure and ground state.", "Where the moments lie on non-metals, the gap in r²SCAN can be far narrower than a hybrid functional's.", "r²SCAN can choose the wrong magnetic order, or give one to a crystal that really has none."], "caution": "Some of these results are doubtful; see the notes after them.", "values": {"electron_mass_mₑ": "over 50", "electron_masses_by_direction_mₑ": {"along c": 42, "along b": "over 50", "along a": "over 50"}, "electron_density_of_states_mass_mₑ": 16, "effective_density_of_conduction_states_at_300_K_per_cm3": 1.5e+21, "conduction_bottom_at": "zone-boundary point k = (0, 1, 0)", "distance_to_the_next_conduction_band_of_its_spin_eV": 0.0, "distance_to_the_conduction_bottom_of_the_other_spin_eV": 2.55, "hole_mass_mₑ": 18, "hole_masses_by_direction_mₑ": {"along c": 6.2, "along a": "over 50", "along b": "over 50"}, "hole_density_of_states_mass_mₑ": 9.9, "effective_density_of_valence_states_at_300_K_per_cm3": 7.8e+20, "valence_top_at": "zone-boundary point k = (0, 1, 0)", "distance_to_the_next_valence_band_of_its_spin_eV": 0.04, "distance_to_the_valence_top_of_the_other_spin_eV": 0.27}, "structure": {"cell": {"a": 8.564, "b": 16.962, "c": 7.093}, "sites": [["Cs", "4c", 0, 0.1946, 0.25], ["Cs", "8g", 0.2462, 0.9251, 0.25], ["Ti", "4c", 0, 0.6681, 0.25], ["F", "8f", 0, 0.0545, 0.0394], ["F", "8f", 0, 0.3378, 0.0153], ["F", "8g", 0.1513, 0.748, 0.25], ["F", "8g", 0.1587, 0.5919, 0.25]], "relaxed_in": "r²SCAN", "starting_structure": "a guess, made by putting other elements into another crystal's structure, and relaxing or resizing it with learned potentials"}, "ground_state": {"method": "r²SCAN", "program": "dft", "energy_above_hull_meV_per_atom": 31, "magnetic_order": "ferromagnetic", "kind_of_order_is_decided_in_this_method": false}, "notes_on_the_results": {"notes": ["Electrons, whose edge lies at the zone-boundary point k = (0, 1, 0): 41.5 mₑ along c, 3500 along b and 8400 along a, with a harmonic mean of 120. Their density-of-states mass, that of one band with both spins which would hold as many carriers as all their valleys do, is 15.6 mₑ. At the edge's own wavevector, the next band of its spin lies 0.06 eV higher. Among the states within 0.1 eV of the edge, that vertical distance falls to zero. The other spin's edge lies about 2.55 eV higher.", "Holes, whose edge lies at the zone-boundary point k = (0, 1, 0): 6.23 mₑ along c, 960 along a and 1900 along b, with a harmonic mean of 18.5. Their density-of-states mass, that of one band with both spins which would hold as many carriers as all their valleys do, is 9.89 mₑ. At the edge's own wavevector, the next band of its spin lies 0.15 eV lower. Among the states within 0.1 eV of the edge, that vertical distance falls to about 0.04 eV. The other spin's edge lies about 0.27 eV lower.", "The gap of these bands, 2.47 eV, is well under HSE06's, 4.41, so their edges may be other states than the real ones, or have other shapes.", "The remaining notes are on the crystal's structure and ground state.", "The magnetic order is undecided, since the lowest states are too close to rank with confidence.", "The gap depends on the order: in r²SCAN and on the same k-points, another state, with opposed spins and no net moment, has a gap that is 0.16 eV wider."], "on_the_method": {"known_error": "We have no test on magnets or on bands as narrow as its electrons' and holes', whose masses depend strongly on the functional, and whose real carriers often hop as small polarons."}}, "run_times": {"this_property": ["r²SCAN single point with band energies, 5 runs (24 atoms, 128 k-points, spin-polarised): from 47 s (bands at 24 k-points) to 2.2 min (bands at 320 k-points) on 16 vCPUs (Intel Xeon), summing to 6.4 min.", "BoltzTraP2, band interpolation and Boltzmann transport (24 atoms, 10 bands, 202 irreducible k-points): 5 s on 4 vCPUs (AMD EPYC).", "Together these used 1.7 vCPU-hours."]}}